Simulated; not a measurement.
{"formula": "Cs2SrP4O12", "space_group": "I-4", "property": "effective masses", "method": {"name": "r²SCAN without spin–orbit coupling or phonons, as the bare bands' conductivity masses, averaged over each edge's carriers at 300 K", "program": "The DFT code and BoltzTraP2 26.3.1", "known_error": "We have no test on bands as narrow as its holes', whose masses depend strongly on the functional, and whose real carriers often hop as small polarons, while in our tests the electrons' masses of 12 semiconductors were 8% off HSE06's."}, "notes": ["A carrier's mass is the harmonic mean over directions.", "The distance to the next band is the least at one k-point, among the states within 0.1 eV of the edge.", "A density-of-states mass gives the effective density of states at 300 K, and can lie under the conductivity mass where a band isn't parabolic.", "Coordinates of k are in the reciprocal axes of the conventional cell.", "The remaining notes are on the crystal's structure and ground state.", "The gap in r²SCAN is typically 20 to 30% too narrow, by our tests."], "structure": {"cell": {"a": 7.835, "c": 10.534}, "sites": [["Cs", "4e", 0, 0, 0.1741], ["Sr", "2c", 0, 0.5, 0.25], ["P", "8g", 0.1598, 0.2043, 0.5241], ["O", "8g", 0.0387, 0.8149, 0.5659], ["O", "8g", 0.1429, 0.6808, 0.0576], ["O", "8g", 0.1829, 0.7401, 0.3567]], "relaxed_in": "r²SCAN", "starting_structure": "a guess, made by putting other elements into another crystal's structure, and relaxing or resizing it with learned potentials"}, "values": {"electron_mass_mₑ": 0.54, "electron_masses_by_direction_mₑ": {"in the ab plane": 0.52, "along c": 0.57}, "electron_density_of_states_mass_mₑ": 0.53, "effective_density_of_conduction_states_at_300_K_per_cm3": 9.7e+18, "conduction_bottom_at": "Γ", "distance_to_the_next_conduction_band_eV": 1.59, "hole_mass_mₑ": 27, "hole_masses_by_direction_mₑ": {"in the ab plane": 36, "along c": 18}, "hole_density_of_states_mass_mₑ": 24, "effective_density_of_valence_states_at_300_K_per_cm3": 3e+21, "valence_top_at": "zone-boundary point k = (0.5, 0, 0.5)", "distance_to_the_next_valence_band_eV": 0.0}, "ground_state": {"method": "r²SCAN", "program": "dft", "energy_above_hull_meV_per_atom": 0, "magnetic_order": "none"}, "run_times": {"this_property": ["r²SCAN single point with band energies (19 atoms, 3×3×3 k-mesh, bands at 32 k-points): 17 s on 4 vCPUs (Intel Xeon).", "r²SCAN single point with band energies, 4 runs (19 atoms, 3×3×3 k-mesh): from 12 s (bands at 75 k-points) to 29 s (bands at 320 k-points) on 16 vCPUs (AMD EPYC), summing to 90 s.", "BoltzTraP2, band interpolation and Boltzmann transport (19 atoms, 9 bands, 238 irreducible k-points): 5 s on 4 vCPUs (AMD EPYC).", "Together these used 25 vCPU-minutes."]}}